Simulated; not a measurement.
{"series": "Adsorbed atoms at the step along [1-11] on RuAl(110)", "what_changes": "the guest", "about": "These values are gathered from the members' own records, and the series may have further members that aren't given here. A pair of members is compared in the methods that have both. The methods disagree on it if two put it in opposite orders, each by more than any stated margin, and it's otherwise too close to tell if one is within that margin. Signs are counted likewise. A percentage is null where the mean size is within the margin. Agreement between methods doesn't show that they're right.", "quantities": [{"quantity": "the binding to the step, in eV", "methods_and_checks": ["Single points in VASP on PBEsol's structures, each stretched to the method's own bulk lattice, at 0 K and with no reconstruction. The method missed our check of whether guests gather at steps: r²SCAN+rVV10 matched 27 of 29 observations on our usual k-mesh, but so does always guessing steps. The cell's size is the largest numerical error that we found. In PBEsol tests of guests on Cu, Mo and Ru, terraces about 1.5 times as wide moved the binding by 0.01 to 0.12 eV, which is 5 to 40% of those over 0.1 eV."], "members": [{"member": "C", "note": "In r²SCAN+rVV10, spin lowered most clean stepped slabs of this surface. It wasn't tried here, so that method's values may not be of its lowest state.", "r²SCAN+rVV10": 0.62, "PBEsol": 0.63, "RPBE": 0.57}, {"member": "Cl", "note": "In r²SCAN+rVV10, spin lowered most clean stepped slabs of this surface. It wasn't tried here, so that method's values may not be of its lowest state. ", "r²SCAN+rVV10": 0.3, "PBEsol": 0.23, "RPBE": 0.41}, {"member": "F", "note": "In r²SCAN+rVV10, spin lowered most clean stepped slabs of this surface. It wasn't tried here, so that method's values may not be of its lowest state.", "r²SCAN+rVV10": 0.73, "PBEsol": 0.69, "RPBE": 0.67}, {"member": "H", "note": "In r²SCAN+rVV10, spin lowered most clean stepped slabs of this surface. It wasn't tried here, so that method's values may not be of its lowest state. ", "r²SCAN+rVV10": -0.06, "PBEsol": -0.04, "RPBE": -0.04}, {"member": "N", "note": "In r²SCAN+rVV10, spin lowered most clean stepped slabs of this surface. It wasn't tried here, so that method's values may not be of its lowest state. ", "r²SCAN+rVV10": 0.23, "PBEsol": 0.25, "RPBE": 0.13}, {"member": "O", "note": "In r²SCAN+rVV10, spin lowered most clean stepped slabs of this surface. It wasn't tried here, so that method's values may not be of its lowest state. ", "r²SCAN+rVV10": 0.02, "PBEsol": 0.04, "RPBE": 0.12}], "agreement": {"margin": 0.05, "all methods": {"on_each_member's_sign": {"agree": 4, "disagree": 0, "too_close_to_tell": 2}, "on_each_pair's_order": {"agree": 13, "disagree": 0, "too_close_to_tell": 2}}, "PBEsol against r²SCAN+rVV10": {"on_each_member's_sign": {"agree": 4, "disagree": 0, "too_close_to_tell": 2}, "on_each_pair's_order": {"agree": 14, "disagree": 0, "too_close_to_tell": 1}, "mean_difference": -0.00667, "mean_absolute_difference_as_percent_of_the_mean_size": 9.2, "mean_absolute_difference_in_changes_between_members_as_percent_of_their_mean_size": 11.0}, "RPBE against r²SCAN+rVV10": {"on_each_member's_sign": {"agree": 4, "disagree": 0, "too_close_to_tell": 2}, "on_each_pair's_order": {"agree": 14, "disagree": 0, "too_close_to_tell": 1}, "mean_difference": 0.00333, "mean_absolute_difference_as_percent_of_the_mean_size": 22.4, "mean_absolute_difference_in_changes_between_members_as_percent_of_their_mean_size": 27.5}}}]}